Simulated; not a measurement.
{"formula": "Ti5GaTe2", "space_group": "I4/mcm", "property": "magnetic ground state among collinear orders", "method": {"name": "r²SCAN", "program": "dft", "known_error": "On metals with no moment on V to Ni or in an f shell in our tests, it told rightly whether a magnet has a net moment or is an antiferromagnet in 4 of 7, gave moments to 7 of 18 that have no magnetic order, and made weak magnets' moments several times too large. Its competing phases and elements may have used any of our builds. Put on one zero, their energies agreed within 0.13 meV per atom in nine of ten, but about one magnetic run in fifty ended in another state."}, "notes": ["The moments are spins alone, and a site's is that within a sphere whose radius is about 0.4 of its atom's shortest bond.", "A label such as Ti1 counts that element's sites, in the structure's order.", "The values with spin–orbit coupling rest on a further run, with no atom moved and the spins started along c. All the others leave it out.", "The polarisation is averaged over about 0.1 eV."], "caution": "Some of these results are doubtful; see the notes after them.", "structure": {"cell": {"a": 10.377, "c": 5.203}, "sites": [["Ti", "4b", 0, 0.5, 0.25], ["Ti", "16k", 0.0735, 0.2157, 0], ["Ga", "4a", 0, 0, 0.25], ["Te", "8h", 0.1639, 0.6639, 0]], "relaxed_in": "r²SCAN", "starting_structure": "a guess, made by putting other elements into another crystal's structure, and relaxing or resizing it with learned potentials"}, "values": {"magnetic_order": "ferromagnetic", "kind_of_order_is_decided_in_this_method": false, "net_moment_μB_per_formula_unit": 0.56, "magnetisation_T": 0.046, "site_moments_μB": {"Ti1": -0.04, "Ti2": 0.12}, "spin_polarisation_at_fermi_level_percent": 18, "with_spin_orbit": {"net_spin_moment_μB_per_formula_unit": 0.7}, "without_it_on_the_same_k_points": {"net_spin_moment_μB_per_formula_unit": 0.7}, "list_of_orders": [{"order": "parallel spins", "energy_meV_per_magnetic_atom": 0}, {"order": "no moments", "energy_meV_per_magnetic_atom": 2.1}]}, "ground_state": {"method": "r²SCAN", "program": "dft", "energy_above_hull_meV_per_atom": 20}, "notes_on_the_results": {"notes": ["By their coarse meshes of k-points, the list's energies can be several meV off.", "The magnetic order is undecided, since the lowest states are too close to rank with confidence. One of them has no moments, and the values are for another. The pairs that Te bridges at over 140° are Ti–Te–Ti at 5.24 Å (142 to 144°) and 6.05 Å (172°). DFT often gives a metal weak moments that the real one lacks, so this one's may not be real.", "This is the lowest state found from seven collinear starts. The list's distances and energies, per magnetic atom, are from rougher runs with fewer k-points, on the structure relaxed from parallel spins. With the two compared states relaxed and with the full k-points, the best other state lies 1.1 meV per magnetic atom higher. The atoms that count as magnetic here are 4/5 of the Ti."]}}